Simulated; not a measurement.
{"material": "Fm-3m Al(100) on Fm-3m CoO(100)", "family": "metals on semiconductors and insulators", "design": {"substrate": "CoO", "film": "Al", "fit": 1}, "method": "One abrupt interface between two stoichiometric slabs in vacuum, at 0 K, with the film strained to the substrate. Indices are on the axes of each space group's standard setting. Each crystal was relaxed beforehand in r²SCAN+rVV10 in VASP. The learned potential PET-MAD ranked its faces and endings, and with D3 chose the arrangement, and but for magnetic metals and some other magnets set the film's thinning and inner displacements and each slab's far face, which DFT holds as they are. r²SCAN+rVV10 in our DFT code (PAW, 480 eV, dipole correction) relaxed up to 6 Å on each side of the interface, and the same atoms of each slab alone, for up to three pairs of endings. The values are those of the pair with the highest work of separation less the cost of its two cuts, which is the potential's less what the bare slabs gain in DFT. Band edges are those of the unstrained bulk crystals in HSE06, plus any spin–orbit shift from r²SCAN in VASP, lined up by the atoms' potentials in each slab's middle, and followed to the interface along any field there.", "check_against_measurements": {"summary": "The barriers were compared with published measurements on 249 pairs, whatever face was measured and with a pair's two barriers related by its measured gap, and were 0.45 eV off for electrons and 0.53 for holes (root mean square), with the largest misses on wide gaps. Their differences between two substrates under one metal beat predicting none, though for electrons only narrowly without the gaps of over 5 eV, but those between two metals on one substrate didn't: they were 0.44 eV off against 0.38, though 70% of those measured at 0.2 eV or more had the right sign. The works were compared with those of 62 pairs, mostly from liquid drops on ceramics or glass and then raised by 28% (the median by which the solid metals' calculated surface energies exceed their liquids' measured surface tensions), and were 0.76 J/m² too high on average, most of all on nitrides, SiC and diamond, and their differences were worse than predicting none (1.04 against 0.54 J/m²). The dipole is unchecked. Where two metals' barriers were calculated to differ by 0.65 eV or more, the measured difference was typically a third of that, so a ranking of metals is the calculation's, and may not hold in real contacts. The 25 electron barriers that were calculated at 0.6 eV or less, with 1.5 eV or more for holes, were 0.5 eV too low on average. About a fifth of the library was added after this comparison: most of its magnets, ordered alloys and semimetals, every crystal of over 24 atoms, and those with Pr, Nd or a noble gas. Eleven electron barriers with those metals, seven of them Cr's, were then 0.77 eV off, or 0.43 without Cr on BN, which was 2.2 eV too low. Three more were stopped unfinished.", "properties": {"electron barrier": {"bar": "missed, with an error in a change of substrate of 0.63 eV, against a bar of 0.40 and 1.31 for predicting no change", "least_change_taken_as_resolved": "0.65 eV"}, "hole barrier": {"bar": "missed, with an error in a change of substrate of 0.80 eV, against a bar of 0.40 and 1.71 for predicting no change", "least_change_taken_as_resolved": "0.8 eV"}}, "failed": {"a barrier's change between two metals on one substrate": "an error of 0.44 eV, against a bar of 0.40 and 0.38 for predicting no change", "work of separation": "an error in a change of 1.04 J/m², against a bar of 0.45 and 0.54 for predicting no change"}}, "warnings": ["HSE06 can miss a magnet's gap by over 1 eV. It makes those of iron(III)'s and chromium(III)'s oxides too wide, and those of manganese(II)'s compounds too narrow.", "Nothing tests how far the two crystals would react in time, or whether this interface could be grown. Other faces, endings or oxygen contents can give very different values."], "caution": "Some of these results are doubtful; see the notes after them.", "substrate": {"formula": "CoO", "space_group": "Fm-3m", "lattice_lengths_A": [4.215, 4.215, 4.215], "face": "(100)", "cells_in_the_ending": 1, "outer_planes_before_relaxing": "Co₂O₂, Co₂O₂ at 2.1 Å", "on_the_relaxed_bare_face": "each element's outermost atom lies at a depth of 0.0 Å for O and 0.0 Å for Co", "space_group_note": "The group is that without the spins. The cell was relaxed in a magnetic order of lower symmetry.", "hse06_gap_eV": 3.61, "r2scan_rvv10_gap_without_spin_orbit_coupling_eV": 0.82, "spin_orbit_coupling_included": false, "bare_ionisation_energy_eV": 5.26, "bare_electron_affinity_eV": 1.65}, "film": {"formula": "Al", "space_group": "Fm-3m", "lattice_lengths_A": [3.978, 3.978, 3.978], "face": "(100)", "cells_in_the_ending": 1, "outer_planes_before_relaxing": "Al, Al at 2.0 Å", "note": "The lattice lengths are the unstrained crystal's, and the bare levels the strained film's.", "bare_work_function_eV": 4.27}, "fit": "9 cells of Al(100) on 4 of CoO(100), with [01-1] along [001], in 71.1 Å² and 230 atoms; the film is strained by +0.0% and −0.2% in the plane and +0.2% along its normal", "values": {"electron_barrier_eV": 2.07, "hole_barrier_eV": 1.54, "work_of_separation_J_per_m2": 1.4, "shortest_distance_across_A": 1.82, "interface_dipole_eV": 0.55}, "standard_errors": {}, "definitions": {"electron_barrier_eV": "The substrate's conduction edge less the Fermi level.", "hole_barrier_eV": "The Fermi level less the substrate's valence edge.", "work_of_separation_J_per_m2": "The energy to part the interface into two relaxed slabs, with the film still strained.", "shortest_distance_across_A": "The shortest distance between an atom of the substrate and one of the film.", "interface_dipole_eV": "How far joining raises the film's levels against the substrate's, from where a common vacuum level puts them."}, "search": ["the learned potential PET-MAD, with D3's dispersion, relaxed 32 placings, and has a work of separation of 0.65 J/m² for this one", "CoO ends, before relaxing and in one cell of its face, in Co₂O₂, Co₂O₂ at 2.1 Å", "the potential has no spin, and was given Mg in place of Co"], "other_endings": [], "bonding": "shortest distance across 1.82 Å (Al–O, the film's atom first); contacts within 1.17 times their covalent radii and 0.7 Å of both atoms' shortest: Al–O 2.8 per nm² at 1.82–1.83 Å, Al–Co 11.3 per nm² at 2.46–2.65 Å", "magnetism": ["bulk CoO is antiferromagnetic, with 2.6 µB on Co, which came lowest from 3 collinear starts in VASP's r²SCAN before it was relaxed; longer and non-collinear orders weren't tried, and the real crystal's may differ", "in our DFT code's spheres, which differ from VASP's, its magnetic atoms nearest the interface have 2.2 to 2.3 µB on Co, against 2.5 µB on Co at the bare face; inside the slab they have 2.5 µB on Co", "CoO's cells are counted as magnetic ones, and its slab's moments needn't cancel", "with spins started as in the bulk, the joined cell has −0.1 µB, and its parts 0.0"], "moments_of_the_structures_atoms_bohr_magnetons": [2.48, 0.04, -2.48, -0.04, 2.5, -0.02, -2.5, 0.02, 2.48, 0.0, -2.48, -0.0, 2.49, -0.0, -2.49, 0.0, 2.5, 0.0, -2.5, -0.0, 2.5, -0.0, -2.5, 0.0, 2.5, -0.0, -2.5, 0.0, 2.5, -0.0, -2.49, 0.0, 2.49, -0.01, -2.5, 0.0, 2.49, -0.02, -2.49, 0.02, 2.25, -0.08, -2.29, 0.03, 2.48, 0.04, -2.48, -0.04, 2.5, -0.02, -2.5, 0.02, 2.48, 0.0, -2.48, -0.0, 2.49, -0.0, -2.49, 0.0, 2.5, 0.0, -2.5, -0.0, 2.5, -0.0, -2.5, 0.0, 2.5, -0.0, -2.5, 0.0, 2.5, -0.0, -2.5, 0.0, 2.49, -0.0, -2.5, 0.0, 2.46, -0.02, -2.47, 0.02, 2.28, -0.03, -2.29, 0.05, 2.48, 0.04, -2.48, -0.04, 2.5, -0.02, -2.5, 0.02, 2.48, 0.0, -2.48, -0.0, 2.49, -0.0, -2.49, 0.0, 2.5, 0.0, -2.5, -0.0, 2.5, -0.0, -2.5, 0.0, 2.5, -0.0, -2.5, 0.0, 2.5, -0.0, -2.5, 0.0, 2.5, -0.0, -2.5, 0.0, 2.46, -0.02, -2.47, 0.0, 2.24, -0.03, -2.29, 0.05, 2.48, 0.04, -2.48, -0.04, 2.5, -0.02, -2.5, 0.02, 2.48, 0.0, -2.48, -0.0, 2.49, -0.0, -2.49, 0.0, 2.5, 0.0, -2.5, -0.0, 2.5, -0.0, -2.5, 0.0, 2.5, -0.0, -2.5, 0.0, 2.5, -0.0, -2.5, 0.0, 2.5, -0.0, -2.5, 0.01, 2.46, -0.02, -2.5, 0.0, 2.28, -0.03, -2.29, 0.03, -0.01, 0.0, -0.01, -0.0, 0.0, 0.02, 0.01, 0.01, 0.01, 0.0, 0.0, -0.02, -0.01, 0.0, -0.0, -0.0, 0.0, 0.02, -0.01, -0.0, -0.0, -0.0, 0.0, 0.0, -0.01, 0.0, -0.01, -0.0, -0.0, 0.02, 0.01, 0.0, 0.02, 0.01, -0.01, -0.02, 0.01, 0.0, 0.01, 0.01, 0.0, -0.02, -0.01, 0.0, -0.01, -0.0, 0.0, 0.02, -0.01, -0.01, -0.01, -0.01, -0.0, 0.01], "structure": {"cell_A": [[5.965, 5.957, 0.0], [-5.965, 5.957, 0.0], [0.0, 0.0, 48.0]], "symbols": "Co O Co O Co O Co O Co O Co O Co O Co O Co O Co O Co O Co O Co O Co O Co O Co O Co O Co O Co O Co O Co O Co O Co O Co O Co O Co O Co O Co O Co O Co O Co O Co O Co O Co O Co O Co O Co O Co O Co O Co O Co O Co O Co O Co O Co O Co O Co O Co O Co O Co O Co O Co O Co O Co O Co O Co O Co O Co O Co O Co O Co O Co O Co O Co O Co O Co O Co O Co O Co O Co O Co O Co O Co O Co O Co O Co O Co O Co O Co O Co O Co O Co O Co O Co O Co O Co O Co O Co O Al Al Al Al Al Al Al Al Al Al Al Al Al Al Al Al Al Al Al Al Al Al Al Al Al Al Al Al Al Al Al Al Al Al Al Al Al Al Al Al Al Al Al Al Al Al Al Al Al Al Al Al Al Al", "substrate_atoms": 176, "positions_from_the_learned_potential_A": [[-0.0, 8.91, 6.99], [-1.49, 10.4, 6.98], [-0.0, 11.89, 6.99], [-1.49, 7.42, 6.98], [-1.49, 10.4, 9.07], [-0.0, 11.89, 9.09], [-1.49, 7.42, 9.07], [-0.0, 8.91, 9.09], [-0.0, 11.89, 11.16], [-1.49, 7.42, 11.18], [-0.0, 8.91, 11.16], [-1.49, 10.4, 11.18], [-1.49, 7.42, 13.25], [0.0, 8.91, 13.25], [-1.49, 10.4, 13.25], [0.0, 11.89, 13.25], [0.0, 8.91, 15.36], [-1.49, 10.4, 15.36], [0.0, 11.89, 15.36], [-1.49, 7.42, 15.36], [-1.49, 10.41, 17.47], [0.0, 11.9, 17.47], [-1.49, 7.43, 17.47], [0.0, 8.92, 17.47], [0.0, 11.9, 19.58], [-1.49, 7.43, 19.58], [0.0, 8.92, 19.58], [-1.49, 10.41, 19.58], [-1.49, 7.44, 21.68], [0.0, 8.92, 21.68], [-1.49, 10.41, 21.68], [0.0, 11.9, 21.68], [0.0, 8.92, 23.78], [-1.49, 10.42, 23.76], [-0.0, 11.9, 23.78], [-1.49, 7.44, 23.75], [-1.49, 10.41, 25.84], [5.92, 5.95, 25.9], [-1.49, 7.43, 25.85], [-0.01, 8.95, 25.85], [-2.95, 5.94, 27.98], [-1.49, 7.43, 27.87], [-3.03, 8.85, 27.98], [-1.49, 10.38, 28.26], [-2.99, 8.91, 6.99], [1.49, 4.44, 6.98], [2.98, 5.93, 6.99], [-4.48, 7.42, 6.98], [1.49, 4.44, 9.07], [2.98, 5.93, 9.09], [-4.48, 7.42, 9.07], [-2.98, 8.91, 9.09], [2.98, 5.93, 11.16], [-4.47, 7.42, 11.18], [-2.98, 8.91, 11.16], [1.49, 4.44, 11.18], [-4.47, 7.42, 13.25], [-2.98, 8.91, 13.25], [1.49, 4.44, 13.25], [2.98, 5.93, 13.25], [-2.98, 8.91, 15.36], [1.49, 4.45, 15.36], [2.98, 5.93, 15.36], [-4.47, 7.42, 15.36], [1.49, 4.45, 17.47], [2.98, 5.94, 17.47], [-4.47, 7.43, 17.47], [-2.98, 8.92, 17.47], [2.98, 5.94, 19.58], [-4.47, 7.43, 19.58], [-2.98, 8.92, 19.58], [1.49, 4.45, 19.58], [-4.47, 7.44, 21.68], [-2.98, 8.92, 21.68], [1.49, 4.46, 21.68], [2.98, 5.95, 21.68], [-2.98, 8.93, 23.78], [1.5, 4.46, 23.76], [2.99, 5.95, 23.78], [-4.48, 7.44, 23.76], [1.49, 4.46, 25.86], [3.03, 5.95, 25.9], [-4.47, 7.43, 25.86], [-2.97, 8.95, 25.85], [-5.85, 5.95, 28.05], [-4.47, 7.43, 27.88], [0.05, 3.04, 27.99], [1.5, 4.46, 27.88], [2.98, 8.91, 6.99], [1.49, 10.4, 6.98], [-2.99, 5.93, 6.99], [1.49, 7.42, 6.98], [1.49, 10.4, 9.07], [-2.98, 5.93, 9.09], [1.49, 7.42, 9.07], [2.98, 8.91, 9.09], [-2.98, 5.93, 11.16], [1.49, 7.42, 11.18], [2.98, 8.91, 11.16], [1.49, 10.4, 11.18], [1.49, 7.42, 13.25], [2.98, 8.91, 13.25], [1.49, 10.4, 13.25], [-2.98, 5.93, 13.25], [2.98, 8.91, 15.36], [1.49, 10.4, 15.36], [-2.98, 5.93, 15.36], [1.49, 7.42, 15.36], [1.49, 10.41, 17.47], [-2.98, 5.94, 17.47], [1.49, 7.43, 17.47], [2.98, 8.92, 17.47], [-2.98, 5.94, 19.58], [1.49, 7.43, 19.58], [2.98, 8.92, 19.58], [1.49, 10.41, 19.58], [1.49, 7.44, 21.68], [2.98, 8.92, 21.68], [1.49, 10.41, 21.68], [-2.98, 5.95, 21.68], [2.98, 8.92, 23.78], [1.48, 10.42, 23.76], [-2.98, 5.95, 23.77], [1.5, 7.43, 23.76], [1.49, 10.42, 25.86], [-2.99, 5.95, 25.81], [1.49, 7.43, 25.86], [3.0, 8.9, 25.85], [-0.02, 5.95, 27.98], [1.5, 7.43, 27.88], [0.05, 8.85, 27.98], [1.49, 10.42, 27.88], [-0.0, 2.95, 6.99], [-1.49, 4.44, 6.98], [-0.0, 5.93, 6.99], [4.47, 7.42, 6.98], [-1.49, 4.44, 9.07], [-0.0, 5.93, 9.09], [4.47, 7.42, 9.07], [-0.0, 2.95, 9.09], [-0.0, 5.93, 11.16], [4.47, 7.42, 11.18], [-0.0, 2.95, 11.16], [-1.49, 4.44, 11.18], [4.47, 7.42, 13.25], [-0.0, 2.95, 13.25], [-1.49, 4.44, 13.25], [-0.0, 5.93, 13.25], [-0.0, 2.96, 15.36], [-1.49, 4.45, 15.36], [-0.0, 5.93, 15.36], [4.47, 7.42, 15.36], [-1.49, 4.45, 17.47], [-0.0, 5.94, 17.47], [4.47, 7.43, 17.47], [-0.0, 2.96, 17.47], [0.0, 5.94, 19.58], [4.47, 7.43, 19.58], [-0.0, 2.96, 19.58], [-1.49, 4.45, 19.58], [4.47, 7.44, 21.68], [-0.0, 2.97, 21.68], [-1.49, 4.46, 21.68], [0.0, 5.95, 21.68], [-0.0, 2.97, 23.78], [-1.49, 4.45, 23.75], [0.0, 5.95, 23.77], [4.47, 7.43, 23.76], [-1.49, 4.46, 25.85], [0.01, 5.95, 25.81], [4.48, 7.44, 25.85], [-0.01, 2.94, 25.85], [2.88, 5.95, 28.04], [-1.49, 1.51, 28.26], [-3.03, 3.04, 27.99], [-1.49, 4.46, 27.87], [-1.49, 3.96, 41.02], [-3.48, 3.96, 38.99], [-1.49, 3.96, 36.98], [-3.49, 3.97, 34.96], [-1.49, 3.92, 33.0], [-3.33, 3.82, 30.98], [0.5, 5.95, 41.02], [-1.49, 5.95, 38.99], [0.49, 5.95, 36.98], [-1.49, 5.95, 34.96], [0.47, 5.95, 32.96], [-1.5, 5.95, 31.02], [2.48, 7.93, 41.02], [0.49, 7.93, 38.99], [2.48, 7.93, 36.98], [0.51, 7.93, 34.96], [2.48, 7.91, 32.95], [0.34, 8.08, 30.98], [0.5, 1.97, 41.02], [-1.49, 1.98, 38.99], [0.49, 1.98, 36.98], [-1.49, 1.95, 34.94], [0.5, 1.96, 32.95], [-1.48, 1.67, 30.17], [2.48, 3.96, 41.02], [0.49, 3.96, 38.99], [2.48, 3.96, 36.98], [0.51, 3.97, 34.96], [2.48, 3.99, 32.95], [0.35, 3.83, 30.98], [4.47, 5.95, 41.02], [2.48, 5.95, 38.99], [4.47, 5.95, 36.98], [2.49, 5.95, 34.98], [4.47, 5.95, 32.87], [2.4, 5.95, 31.03], [-3.48, 5.95, 41.02], [-5.47, 5.95, 38.99], [-3.48, 5.95, 36.98], [-5.48, 5.95, 34.98], [-3.46, 5.95, 32.97], [-5.39, 5.95, 31.03], [-1.49, 7.93, 41.02], [-3.48, 7.93, 38.99], [-1.49, 7.93, 36.98], [-3.5, 7.93, 34.96], [-1.49, 7.97, 33.0], [-3.33, 8.08, 30.98], [0.5, 9.92, 41.02], [-1.49, 9.92, 38.99], [0.49, 9.92, 36.98], [-1.49, 9.94, 34.94], [0.49, 9.94, 32.95], [-1.49, 10.22, 30.17]], "relaxed_positions_A": [[-0.0, 8.91, 6.99], [-1.49, 10.4, 6.98], [-0.0, 11.89, 6.99], [-1.49, 7.42, 6.98], [-1.49, 10.4, 9.07], [-0.0, 11.89, 9.09], [-1.49, 7.42, 9.07], [-0.0, 8.91, 9.09], [-0.0, 11.89, 11.16], [-1.49, 7.42, 11.18], [-0.0, 8.91, 11.16], [-1.49, 10.4, 11.18], [-1.49, 7.42, 13.25], [0.0, 8.91, 13.25], [-1.49, 10.4, 13.25], [0.0, 11.89, 13.25], [0.0, 8.91, 15.36], [-1.49, 10.4, 15.36], [0.0, 11.89, 15.36], [-1.49, 7.42, 15.36], [-1.49, 10.41, 17.47], [0.0, 11.9, 17.47], [-1.49, 7.43, 17.47], [0.0, 8.92, 17.47], [0.0, 11.9, 19.58], [-1.49, 7.43, 19.58], [0.0, 8.92, 19.58], [-1.49, 10.41, 19.58], [-1.49, 7.44, 21.68], [0.0, 8.92, 21.68], [-1.49, 10.41, 21.68], [0.0, 11.9, 21.68], [-0.0, 8.94, 23.79], [-1.49, 10.43, 23.77], [-0.01, 11.91, 23.8], [-1.49, 7.45, 23.78], [-1.49, 10.43, 25.92], [5.91, 5.97, 25.91], [-1.49, 7.44, 25.86], [-0.01, 8.96, 25.87], [-2.94, 5.96, 28.16], [-1.49, 7.5, 27.84], [-3.02, 8.86, 28.05], [-1.49, 10.46, 28.15], [-2.99, 8.91, 6.99], [1.49, 4.44, 6.98], [2.98, 5.93, 6.99], [-4.48, 7.42, 6.98], [1.49, 4.44, 9.07], [2.98, 5.93, 9.09], [-4.48, 7.42, 9.07], [-2.98, 8.91, 9.09], [2.98, 5.93, 11.16], [-4.47, 7.42, 11.18], [-2.98, 8.91, 11.16], [1.49, 4.44, 11.18], [-4.47, 7.42, 13.25], [-2.98, 8.91, 13.25], [1.49, 4.44, 13.25], [2.98, 5.93, 13.25], [-2.98, 8.91, 15.36], [1.49, 4.45, 15.36], [2.98, 5.93, 15.36], [-4.47, 7.42, 15.36], [1.49, 4.45, 17.47], [2.98, 5.94, 17.47], [-4.47, 7.43, 17.47], [-2.98, 8.92, 17.47], [2.98, 5.94, 19.58], [-4.47, 7.43, 19.58], [-2.98, 8.92, 19.58], [1.49, 4.45, 19.58], [-4.47, 7.44, 21.68], [-2.98, 8.92, 21.68], [1.49, 4.46, 21.68], [2.98, 5.95, 21.68], [-2.98, 8.94, 23.79], [1.49, 4.47, 23.78], [3.0, 5.96, 23.8], [-4.48, 7.45, 23.78], [1.5, 4.48, 25.85], [3.04, 5.97, 25.91], [-4.49, 7.43, 25.86], [-2.97, 8.96, 25.87], [-5.85, 5.96, 28.13], [-4.52, 7.44, 27.86], [0.05, 3.08, 28.07], [1.55, 4.47, 27.85], [2.98, 8.91, 6.99], [1.49, 10.4, 6.98], [-2.99, 5.93, 6.99], [1.49, 7.42, 6.98], [1.49, 10.4, 9.07], [-2.98, 5.93, 9.09], [1.49, 7.42, 9.07], [2.98, 8.91, 9.09], [-2.98, 5.93, 11.16], [1.49, 7.42, 11.18], [2.98, 8.91, 11.16], [1.49, 10.4, 11.18], [1.49, 7.42, 13.25], [2.98, 8.91, 13.25], [1.49, 10.4, 13.25], [-2.98, 5.93, 13.25], [2.98, 8.91, 15.36], [1.49, 10.4, 15.36], [-2.98, 5.93, 15.36], [1.49, 7.42, 15.36], [1.49, 10.41, 17.47], [-2.98, 5.94, 17.47], [1.49, 7.43, 17.47], [2.98, 8.92, 17.47], [-2.98, 5.94, 19.58], [1.49, 7.43, 19.58], [2.98, 8.92, 19.58], [1.49, 10.41, 19.58], [1.49, 7.44, 21.68], [2.98, 8.92, 21.68], [1.49, 10.41, 21.68], [-2.98, 5.95, 21.68], [2.99, 8.93, 23.8], [1.49, 10.43, 23.78], [-2.99, 5.96, 23.79], [1.5, 7.45, 23.78], [1.48, 10.44, 25.85], [-3.0, 5.96, 25.89], [1.51, 7.43, 25.86], [3.0, 8.92, 25.89], [-0.04, 5.96, 28.16], [1.54, 7.44, 27.86], [0.04, 8.86, 28.05], [1.43, 10.42, 27.85], [-0.0, 2.95, 6.99], [-1.49, 4.44, 6.98], [-0.0, 5.93, 6.99], [4.47, 7.42, 6.98], [-1.49, 4.44, 9.07], [-0.0, 5.93, 9.09], [4.47, 7.42, 9.07], [-0.0, 2.95, 9.09], [-0.0, 5.93, 11.16], [4.47, 7.42, 11.18], [-0.0, 2.95, 11.16], [-1.49, 4.44, 11.18], [4.47, 7.42, 13.25], [0.0, 2.95, 13.25], [-1.49, 4.44, 13.25], [0.0, 5.93, 13.25], [0.0, 2.96, 15.36], [-1.49, 4.45, 15.36], [0.0, 5.93, 15.36], [4.47, 7.42, 15.36], [-1.49, 4.45, 17.47], [0.0, 5.94, 17.47], [4.47, 7.43, 17.47], [0.0, 2.96, 17.47], [0.0, 5.94, 19.58], [4.47, 7.43, 19.58], [0.0, 2.96, 19.58], [-1.49, 4.45, 19.58], [4.47, 7.44, 21.68], [0.0, 2.97, 21.68], [-1.49, 4.46, 21.68], [0.0, 5.95, 21.68], [-0.01, 2.98, 23.8], [-1.49, 4.47, 23.78], [0.0, 5.96, 23.79], [4.47, 7.45, 23.77], [-1.49, 4.49, 25.86], [0.02, 5.96, 25.89], [4.47, 7.46, 25.93], [-0.02, 2.96, 25.89], [2.87, 5.96, 28.13], [-1.49, 1.52, 28.18], [-3.04, 3.08, 28.07], [-1.49, 4.47, 27.85], [-1.49, 3.96, 40.32], [-3.48, 3.96, 38.29], [-1.49, 3.96, 36.27], [-3.48, 3.96, 34.26], [-1.49, 3.94, 32.32], [-3.41, 3.94, 30.41], [0.5, 5.95, 40.32], [-1.49, 5.95, 38.29], [0.5, 5.95, 36.27], [-1.49, 5.95, 34.27], [0.46, 5.95, 32.37], [-1.49, 5.95, 30.38], [2.49, 7.93, 40.32], [0.5, 7.93, 38.29], [2.49, 7.93, 36.27], [0.5, 7.93, 34.26], [2.5, 7.94, 32.32], [0.44, 7.95, 30.37], [0.5, 1.98, 40.32], [-1.49, 1.98, 38.29], [0.5, 1.98, 36.27], [-1.49, 1.96, 34.24], [0.48, 1.99, 32.32], [-1.49, 1.84, 29.97], [2.49, 3.96, 40.32], [0.5, 3.96, 38.29], [2.49, 3.96, 36.27], [0.51, 3.96, 34.26], [2.51, 3.95, 32.31], [0.44, 3.93, 30.41], [4.48, 5.95, 40.32], [2.49, 5.95, 38.29], [4.48, 5.95, 36.27], [2.49, 5.95, 34.25], [4.48, 5.95, 32.27], [2.39, 5.95, 30.54], [-3.48, 5.95, 40.32], [-5.47, 5.95, 38.29], [-3.48, 5.95, 36.27], [-5.47, 5.95, 34.25], [-3.44, 5.95, 32.37], [-5.37, 5.95, 30.54], [-1.49, 7.93, 40.32], [-3.48, 7.93, 38.29], [-1.49, 7.93, 36.27], [-3.48, 7.93, 34.26], [-1.49, 7.95, 32.31], [-3.41, 7.95, 30.37], [0.5, 9.92, 40.32], [-1.49, 9.92, 38.29], [0.5, 9.92, 36.27], [-1.49, 9.93, 34.24], [0.48, 9.9, 32.31], [-1.49, 10.06, 29.94]], "largest_force_eV_per_A": 0.503}, "notes_on_the_results": {"known_limit": "Against measurements of liquid metals on crystals with a gap, this method's works of separation did worse than predicting no change. They are those of ideal, clean faces, and can be many times the measured ones, above all on diamond, SiC and nitrides. Our DFT code often warns that a k-mesh, which is shifted off Γ, lacks the crystal's symmetry. For 107 bulk crystals with that warning, the HSE06 gaps were within 0.1 eV of VASP's. Its effect on the slabs is untested. ", "warnings": ["CoO's d shells can be filled in several ways of nearly equal energy, and no lower one was sought, in the bulk or in a slab. Its gap and the work are less sure for that.", "Relaxation hadn't settled in the joined cell (0.50 eV/Å)."]}, "run_times": ["structure search with the learned potential PET-MAD and D3 (230 atoms): 742 s on 16 vCPUs (AMD EPYC).", "r²SCAN+rVV10 potentials and edges of a bulk crystal in our DFT code (4 atoms): 25 s on 16 vCPUs (AMD EPYC).", "HSE06 band edges of a bulk crystal in our DFT code (4 atoms): 16 s on 16 vCPUs (Intel Xeon).", "r²SCAN+rVV10 relaxation of a slab in our DFT code, 5 runs (54 to 230 atoms): 34 to 3,900 s each on 16 vCPUs (AMD EPYC).", "r²SCAN+rVV10 single point of a slab in our DFT code, 3 runs (54 to 230 atoms): 11 to 948 s each on 16 vCPUs (AMD EPYC, Intel Xeon)."]}